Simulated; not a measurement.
{"reaction": "IrH2F4 + SiH4 → IrH3F3 + SiH3F", "what": "Exchange of ligands in the gas: F on Ir changes places with H on the Si of SiH4.", "about": "One reaction of two uncharged molecules in the gas. The first is a precursor for atomic layer or chemical vapour deposition, a fragment of one or the product of its earlier exchanges, and the other a co-reactant, etchant, by-product or radical that it may meet. Such reactions run where doses overlap, and are only analogues of those on a surface. The reaction was listed by rule, so the same pair may react faster in another way, and its molecules may never have been made. Each is taken as a monomer, though some, such as BH3 and many of Al's, dimerise. Formulas show which atoms are joined, and no multiple bonds.", "method": {"program": "PySCF 2.15.1, in Gaussian basis sets with density fitting. Elements beyond Kr have scalar-relativistic core potentials, and lighter ones no relativity.", "search": "The learned potential OrbMol-v2 searched each molecule's shapes, conformers and spins. It sought the path from random guesses with the bonds half made, and by drawing the free molecules together, and followed each saddle down on both sides. Isomers of one complex are taken to interconvert freely.", "structures": "The lowest few forms of each molecule and the lowest path's saddles were relaxed in ωB97X-D3(BJ), in def2-TZVP with def2-SVP on C and H. So were that path's intermediates, and the reactants' complex and the deepest one where the potential binds them by over 34 kJ/mol, in one whole spin. That functional also gave the harmonic vibrations (by finite differences), the dipoles, the Mayer bond orders and the Hirshfeld charges, whose free atoms are spherical, spin-restricted Hartree–Fock ones.", "energies": "Single points on those structures in def2-TZVPD, with no counterpoise correction. ωB97M-V is the main method, and each molecule has the spin that is lowest in it. Open shells are unrestricted, and so is a singlet saddle, pair's complex or molecule with a partly filled d shell, where ωB97X-D3(BJ) finds that lower. Those states were tested for stability only in that functional, from which the others start. The d⁰ molecules of Cr, Ru and Os were tested too, unless a doubt says otherwise, but are taken as open shells only where all four functionals prefer that by 8 kJ/mol or more, since exact exchange favours it. Other singlet molecules are restricted and untested. r²SCAN has no exact exchange, and usually puts barriers too low. Spin–orbit coupling is left out, but for the levels of free O, OH and halogen atoms, which are from separate first-order PBE0 runs in our DFT code.", "CCSD(T)": "On restricted Hartree–Fock orbitals with a frozen core, in def2-TZVPP, plus MP2's change on going to def2-QZVPP. It isn't extrapolated to a complete basis. Transition metals' outer s and p shells, and the d shells of Ga to Br and In to I, are correlated in these valence bases with no counterpoise correction, which overbinds their saddles and complexes (by up to 26 kJ/mol, or 39%, in a few tests in MP2).", "thermal_terms": "Ideal gases at 1 bar, of rigid rotors with unscaled harmonic vibrations, each in one conformer. The entropy of modes under about 100 cm⁻¹ is damped by Grimme's formula. All the methods share these terms."}, "known_errors": ["Against measurements on small molecules, ωB97M-V missed three of our five marks. Its reaction enthalpies are off by 7 kJ/mol on average (8%) in 27 cases with no transition metal, which passed, and by 20 (24%) in 14 with one, which missed. Its 16 rates of abstraction are off threefold on average, which passed. Its 12 other rates are off twentyfold, and their changes between like cases by 106%, which missed. The worst are its only two of transition metals: Ti(NMe2)4 with NH3 is ten million times too slow, for no known reason, and Fe(CO)4 with H2, which changes spin, 20,000 times too fast. Its 20 activation energies are off by 7 kJ/mol (42%), which missed. In that order CCSD(T), which lacks that Ti case, is off by 6%, 16%, elevenfold, eightfold and 21%. Four more cases have no calculated rate. Nearly all the rates are of silanes and germanes, and none is of Mo, W, Ru, Rh or Ir, nor of an exchange between centres, a silylation, an addition to an oxo or a transfer of O.", "In 47 random cases with a rate, most of them small, a separate search from other random starts gave one over ten times higher in 1 (2%), by 300,000 times, and over ten times lower in 2.", "DFT refines only the potential's lowest saddle for a stage, unless that fails. "], "caution": "Some of these results are doubtful; see the notes after them.", "molecules": {"IrH2F4": {"spin": "doublet", "reacting_bonds": ["Ir–F 1.89 Å, order 0.82"], "charges_e": ["Ir +0.66"], "dipole_D": 2.04, "symmetry_number": 2}, "SiH4": {"spin": "singlet", "reacting_bonds": ["Si–H 1.48 Å, order 0.96"], "charges_e": ["Si +0.29"], "dipole_D": 0.0, "symmetry_number": 12}, "IrH3F3": {"spin": "quartet", "reacting_bonds": ["Ir–H 1.58 Å, order 0.85"], "charges_e": ["Ir +0.54"], "dipole_D": 2.81, "symmetry_number": 3}, "SiH3F": {"spin": "singlet", "reacting_bonds": ["Si–F 1.61 Å, order 1.06"], "charges_e": ["Si +0.43"], "dipole_D": 1.32, "symmetry_number": 3}}, "reaction_enthalpy_at_298_K_kJ_mol": {"ωB97M-V": -54.2, "PW6B95-D3(BJ)": -51.2, "PBE0-D3(BJ)": -56.8, "r²SCAN-D4": -68.3, "CCSD(T)": -55.4, "range": "17.1 kJ/mol, 30% of their mean size", "signs": "agree"}, "of_which_zero_point_kJ_mol": 3.7, "reaction_entropy_at_298_K_J_mol_K": 22.5, "ωB97M-V_reaction_free_energy_at_1_bar_kJ_mol": {"100 °C": -62.5, "200 °C": -64.4, "300 °C": -66.2, "400 °C": -68.0}, "paths": [{"whole_spin": "doublet", "tries": 240, "path": "None was found, which doesn't show that the reaction is slow.", "lowest_complexes_found": [{"what": "the reactants' complex", "enthalpy_over_the_free_reactants_at_298_K_kJ_mol": {"ωB97M-V": 22.8, "PW6B95-D3(BJ)": 25.5, "PBE0-D3(BJ)": 36.6, "r²SCAN-D4": 49.5, "range": "26.7 kJ/mol, 79% of their mean size", "signs": "agree"}, "entropy_at_298_K_J_mol_K": -134.1, "parting": ["Ir–F 2.10 Å, order 0.32", "Si–H 1.57 Å, order 0.71"], "forming": ["Ir–H 3.53 Å, order 0.00", "Si–F 1.75 Å, order 0.68"], "other_bonds_between_the_two": ["F–Si 2.13 Å, order 0.35"], "charge_on_the_first_reactants_atoms_e": -0.16, "spin_on_them": 0.05}]}, {"whole_spin": "quartet", "tries": 240, "path": "None was found, which doesn't show that the reaction is slow."}], "doubts": ["An open 5d shell has strong spin–orbit coupling, which is left out, and can move these energies by tens of kJ/mol.", "Some of these results are doubtful; see the notes after them."], "notes_on_the_results": {"caution": ["No doublet minimum was found for IrH3F3. In ωB97X-D3(BJ) every such start rearranged, the best to a form at least 206 kJ/mol lower, in which a new H–H bond has formed. So the values below are for a high-lying quartet, and not for what the pair would really form."], "doubts": ["In ωB97X-D3(BJ) IrH2F4 has a quartet form at least 32 kJ/mol lower, in which a new H–H bond has formed and a ligand has left the Ir, so it may not last.", "In ωB97X-D3(BJ) IrH3F3 has a doublet form at least 206 kJ/mol lower, in which a new H–H bond has formed, so it may not last."]}, "run_times": ["search over shapes, conformers and spins, with the learned potential OrbMol-v2, 4 runs (5 to 7 atoms): 13 to 43 s each on 4 vCPUs (AMD EPYC, Intel Xeon).", "ωB97X-D3(BJ) relaxations and vibrations, and single points in four functionals, in PySCF, 2 runs (7 atoms): 1,495 to 4,571 s each on 16 vCPUs (AMD EPYC, Intel Xeon).", "ωB97X-D3(BJ) relaxations and vibrations, and single points in four functionals, in PySCF, 2 runs (5 atoms): 24 to 30 s each on 4 vCPUs (AMD EPYC).", "search for a reaction's path, with the learned potential OrbMol-v2, 4 runs (12 atoms): 235 to 417 s each on 16 vCPUs (AMD EPYC, Intel Xeon).", "ωB97X-D3(BJ) relaxation of a complex, its vibrations, and single points in four functionals, in PySCF (12 atoms): 779 s on 8 vCPUs (AMD EPYC).", "CCSD(T) in a triple-zeta basis, and MP2 in that and a quadruple-zeta one, in PySCF (7 atoms): 3,428 s on 16 vCPUs (AMD EPYC).", "CCSD(T) in a triple-zeta basis, and MP2 in that and a quadruple-zeta one, in PySCF, 2 runs (5 atoms): 18 to 38 s each on 4 vCPUs (AMD EPYC).", "CCSD(T) in a triple-zeta basis, and MP2 in that and a quadruple-zeta one, in PySCF (7 atoms): 2,019 s on 8 vCPUs (Intel Xeon)."]}